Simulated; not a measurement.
{"formula": "V3MoB4", "space_group": "Pmm2", "property": "plasma frequency and Fermi velocity", "method": {"name": "r²SCAN", "program": "The DFT code and BoltzTraP2 26.3.1", "known_error": "In our tests on 28 metals, its plasma frequencies missed the measured ones by 13% in the median and were mostly too high, most of all in the magnets Fe and FeSn, at 1.7 and 2.6 times the measured."}, "notes": ["BoltzTraP2 interpolated the bands from 1089 irreducible k-points. The sums over the Fermi surface are at 300 K, without spin–orbit coupling. The plasma frequency is Drude's, unscreened. All electrons are taken to have one mean free path λ, which isn't calculated. Correlations that make electrons heavier are left out."], "structure": {"cell": {"a": 2.993, "b": 3.07, "c": 8.113}, "sites": [["V", "1a", 0, 0, 0], ["V", "1b", 0, 0.5, 0.4912], ["V", "1c", 0.5, 0, 0.2877], ["Mo", "1d", 0.5, 0.5, 0.7905], ["B", "1a", 0, 0, 0.6964], ["B", "1b", 0, 0.5, 0.2067], ["B", "1c", 0.5, 0, 0.5712], ["B", "1d", 0.5, 0.5, 0.0833]], "relaxed_in": "r²SCAN", "starting_structure": "a guess, made by putting other elements into another crystal's structure, and relaxing or resizing it with learned potentials"}, "values": {"plasma_frequency_eV": 4.66, "rms_fermi_velocity_1e5_m_per_s": 4.48, "resistivity_times_mean_free_path_1e-16_ohm_m2": 10.8, "lowest_plasma_frequency_eV": 3.85, "highest_plasma_frequency_eV": 5.56, "resistivity_times_mean_free_path_along_best_axis_1e-16_ohm_m2": 8.01, "resistivity_times_mean_free_path_along_worst_axis_1e-16_ohm_m2": 14.8}, "ground_state": {"method": "r²SCAN", "program": "dft", "energy_above_hull_meV_per_atom": 0, "magnetic_order": "none"}, "notes_on_the_results": {"notes": ["The plasma frequency is 5.56 eV along c, 4.40 along a and 3.85 along b, with a root mean square of 4.66. On their own k-mesh, these sums have 0.38 states per eV and atom at the Fermi level.", "The resistivity times λ is 8.01 × 10⁻¹⁶ Ω m² along c, 11.9 along a and 14.8 along b, with a harmonic mean of 10.8."]}, "run_times": {"this_property": ["r²SCAN single point with band energies (8 atoms, 616 k-points, bands at 180 k-points): 18 s on 4 vCPUs (AMD EPYC).", "r²SCAN single point with band energies, 4 runs (8 atoms, 616 k-points): from 9 s (bands at 448 k-points) to 14 s (bands at 1,089 k-points) on 16 vCPUs (AMD EPYC), summing to 46 s.", "BoltzTraP2, band interpolation and Boltzmann transport, 3 runs (8 atoms, 6 bands): from 6 s (180 irreducible k-points) to 9 s (1,089 irreducible k-points) on 4 vCPUs (Intel Xeon), summing to 22 s.", "Together these used 15 vCPU-minutes."]}}